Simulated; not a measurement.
{"film": "amorphous In₂O₃", "defect": "a doubly ionised oxygen vacancy", "series": "Oxygen vacancies in whole cells of amorphous In–Ga–Zn oxides, from film to film", "method": "Plane-wave PAW DFT in our DFT code, at the one k-point (¼, ¼, ¼) and at the film's own fixed lattice. r²SCAN found the structures, with the middle of a smooth cutoff at 330 eV in the searches and then at 540 eV. HSE06, DD-PBE0 and HISS are single points at those structures, at 510 eV. DD-PBE0 has 1/ε∞ = 0.243 of exact exchange, by the film's calculated ε∞, and HISS is a double range-separated hybrid. An even number of electrons was relaxed without spin, and then tested for a lower magnetic state in r²SCAN, but not in the hybrids. \"HSE06, relaxed\" has each structure converged again in HSE06. The search alone was at the k-point (½, ½, ½). A site is named by the metals about its O in the perfect film. A vacancy's site is the O's place that is left over when all O are matched to those by the least movement. The vacancy was relaxed at every O, and again with each near O halfway into it. Further starts came from a learned potential, which relaxed nine hard shakes at every O, and annealed the 16 lowest sites for 16 ps at up to 900 K. The neutral vacancy was relaxed at every O and about the lowest ionised forms, with metals drawn together, but had no anneal of its own, which may raise the level. A neutral form counts only if it keeps its electrons, though one that gives them to the conduction band may lie lower. A minimum or a hop wasn't kept if its atoms that move over 0.5 Å (16 or more, for a neutral form) form a chain across the cell, and so join their own images. A glass can relax for good when it's disturbed. So at low or limiting minima the defect was undone and the film relaxed, and any gain of over 0.05 eV was added back there, and at each minimum that is nearer to that film than to the first. That test can miss a gain, so a low site may still owe some of its depth to one. It can also find a gain that a form hadn't taken, which puts that form too high. A vacancy's O was put back in its own place and in other holes, 24 of them for the lowest sites. Hops between those minima were then tried in rounds, the likeliest to carry the flow first, by nudged elastic bands, and each saddle was converged and relaxed down both sides. It gets the lesser of their gains, and lies no lower than either. A converged elastic band also joins its own ends, at its top, and a low one that failed to was run longer, with twice the images. A band can step over a narrow saddle or a gain, or pass through a minimum or a hop that spans the cell, and so may join its ends too low. A minimum's chain across the cell was counted from the first film. But once the search had ended, up to two refused minima of charge +2 were tested further, if they lay over 0.05 eV under the lowest and had no chain as counted from a film that had relaxed for good. Each was kept if it stayed that low after more tests for a gain, and also after allowing for its change against plain vacancies in a cell four times as large. A gain that those tests found was also added back at any kept minimum that is nearer to its film than to every earlier one. The long-range barrier is the top of the lowest way that was found from a site to its own periodic image, over the cell's lowest site, without the zero-point energy. The diffusivity D is that of one defect in equilibrium on the whole periodic network, as the mean of three axes. The search aims at the lowest way in any direction, so D is often that of one channel, which repeats from cell to cell. Rates are from harmonic transition-state theory with quantum modes and no thermal expansion, times Skodje and Truhlar's tunnelling factor for a parabolic barrier. A prefactor is one saddle's rate divided by exp(−barrier/kT), so it includes the zero-point energy, which the barrier leaves out. Every method's rate has r²SCAN's prefactor, in which any other mode within 15 cm⁻¹ of zero counts as 15. The modes are the whole cell's, at the search's settings. A site's share of the time includes its vibrations' free energy, and a rate from the lowest site counts only for that site's share. Only the sites and saddles that matter most were converged at 540 eV, and have their own hybrids and modes. The rest keep the search's energies, moved as those moved on average, though a hybrid can reorder them by a few tenths of an eV. A linear fit of ours, of the hybrids' energies to interatomic distances, then picked any further minima of charge +2 that a hybrid might put under the lowest, and up to three of those were converged too. One was passed over if it lay in another relaxed film, or if its own or a neighbour's undoing showed a gain in r²SCAN, or by that fit one of over half its depth in a hybrid. No value is the fit's. It also picked saddles to converge, where their assumed heights made a hybrid's way across seem too low or too high. A step's free energy is never taken as lower than that of either end. Where unconverged minima more than halved D in that way, the weightiest were converged too. A missed hop would make D too low, and a missed deeper site too high. A real film also has rarer and deeper sites than one cell, and other defects that trap, so fewer defects should move more slowly there. A formation energy has the Fermi level at the same method's conduction edge, with the atoms at rest, counts O from ½O₂ and H from ½H₂, and has Kumagai and Oba's correction for a charge's images, as the mean over the cell's converged structures at that charge. The level is the Fermi level at which the lowest forms that were found at the two charges tie, wherever they lie in the cell. It's counted from that edge, so one in the gap is negative. D is the vacancy's, as the net flow of O that it carries, and not a tracer's. D at the edge is for the Fermi level at the conduction edge, if the ionised vacancy freely becomes the cell's lowest neutral one, which is assumed not to move. That one's hops would raise it, and a lower neutral form would lower it. It leaves out the charge +1, and the change in vibrations between those two. In, Ga and Zn count as bonded to O within 2.65, 2.35 and 2.5 Å, and to H within 2.45, 2.2 and 2.25. A bond to O is broken or made if it passes that by 0.15 Å on both sides.", "film's_making": "The film is modelled by 7 cubic, periodic and stoichiometric cells of 180 atoms, with no surface and no hydrogen of their own. A learned potential cooled each from a melt, at 30 K/ps from 1,900 to 700 K, at no pressure. Most compositions were cooled more slowly, but those like this one then tend to crystallise. 5 more of this film's cells were dropped for beginning to crystallise. r²SCAN relaxed the cells to zero pressure, though a cube keeps a shear stress of about 1 GPa, and aged them: it put a vacancy (neutral, and +2) or a proton at each O, or a hydride beside each metal atom, relaxed, undid that and relaxed again, and kept any form that was over 0.04 eV lower with no O–O or metal–metal bond. A wider search can still find lower ones. A sputtered or ALD film isn't made so, and its structure may differ.", "known_errors": "An ionised vacancy's change fills much of so small a cell, so one cell's figures are rough. In six cells of different compositions, r²SCAN's search went on with more starts at every O, about 65% more hops and a longer anneal at 1,000 K. That found a lower way across in three, by 0.10 to 0.32 eV, and moved the barrier by 0.13 eV (root mean square; 9%) and D at 300 °C by 0.9 of a decade. In 12 cells the lowest site and the two weightiest saddles were converged again in a cell eight times as large, in r²SCAN at the lower cutoff and with no new search. The heights of 19 saddles moved by 0.27 eV (root mean square; 19% of the mean barrier), and by up to 0.8, while 5 didn't converge. None of those cells was of lowered density. A minimum that is nearer to several relaxed films than to the first takes the greatest of their gains, which may be too much. At the search's own sites every method takes r²SCAN's gain, which the lowest has in about a third of the cells. Some of a site's depth in a hybrid may be a gain of the film's that r²SCAN lacks. The remaining tests were of single hops in such films. At the full cutoff and with opposite finite differences, 12 hops' r²SCAN prefactors moved by 0.08 of a decade (root mean square; 20%), but the harmonic approximation itself wasn't tested. At the same structures, 31 r²SCAN barriers differed in VASP by 0.05 eV (root mean square; 6%). Against the RPA at the same structures, 36 barriers of defects with H were on average 12% lower in r²SCAN, and 7 to 8% in HSE06 and DD-PBE0, while HISS's scattered by 12%. For 24 of bare vacancies, the root mean square difference was 5% in HSE06 and DD-PBE0, 10% in r²SCAN and 14% in HISS.", "lab_check": "We found no measured barrier or rate that is known to be this defect's, so these values are unchecked. Models of films' anneals and transistors' drift that were built on like calculations have missed their tests against measurements.", "cell": {"name": "cell 4", "atoms": "In72 O108", "side_Å": 13.44, "film's_density_g/cm³": 6.77, "defects_per_cm³": "4e+20"}, "search": "750 relaxations and 630 tried hops gave 450 minima and 269 saddles that were kept. Of those, 6 sites and 18 tops were converged at 540 eV and kept, which in r²SCAN at 300 °C have 89% of the defect's time and 58% of the resistance. The main ones are given.", "lowest_sites": [{"site": "O 133 (In3)", "film's_change": {"furthest_move": "In by 0.45 Å"}, "over_the_lowest_eV": {"r²SCAN": 0.0, "HSE06": 0.17, "DD-PBE0": 0.15, "HISS": 0.42, "HSE06, relaxed": 0.21}, "share_of_the_defect's_time_in_r²SCAN": {"100 °C": "73%", "400 °C": "23%"}}, {"site": "O 133 (In3)", "film's_change": {"furthest_move": "In by 0.45 Å", "bonds_broken": "1 In–O", "bonds_made": "1 In–O"}, "over_the_lowest_eV": {"r²SCAN": 0.07, "HSE06": 0.26, "DD-PBE0": 0.24, "HISS": 0.54, "HSE06, relaxed": 0.3}, "share_of_the_defect's_time_in_r²SCAN": {"100 °C": "11%", "400 °C": "10%"}}, {"site": "O 154 (In4)", "film's_change": {"furthest_move": "In by 0.97 Å", "move_over_0.5_Å": "3 In and 3 O", "bonds_broken": "6 In–O", "bonds_made": "5 In–O"}, "over_the_lowest_eV": {"r²SCAN": 0.11, "HSE06": 0.0, "DD-PBE0": 0.0, "HISS": 0.0, "HSE06, relaxed": 0.0}, "share_of_the_defect's_time_in_r²SCAN": {"100 °C": "4%", "400 °C": "9%"}}, {"site": "O 96 (In3)", "film's_change": {"furthest_move": "O by 1.56 Å", "move_over_0.5_Å": "6 O and 4 In", "bonds_broken": "9 In–O", "bonds_made": "10 In–O"}, "over_the_lowest_eV": {"r²SCAN": 0.18, "HSE06": 0.34, "DD-PBE0": 0.32, "HISS": 0.66, "HSE06, relaxed": 0.36}, "share_of_the_defect's_time_in_r²SCAN": {"100 °C": "8%", "400 °C": "29%"}}], "lowest_way_across_in_r²SCAN": {"steps": 19, "sites": "O 167 (In3), O 146 (In4), O 141 (In4), O 160 (In4), O 178 (In4), O 74 (In4), O 171 (In4), O 85 (In3), O 171 (In4), O 167 (In3)"}, "limiting_steps": [{"step": "O moves into the vacancy", "top": "a saddle", "sites": ["In4", "In3"], "O_moves_Å": 1.98, "film's_change": {"furthest_move": "O by 1.98 Å", "move_over_0.5_Å": "3 O and 1 In", "bonds_broken": "4 In–O", "bonds_made": "4 In–O"}, "moving_O's_metals": "In at 2.12 Å (5 O), In at 2.25 Å (5 O), In at 2.62 Å (6 O)", "atoms_within_3.5_Å_of_the_moving_O_xyz": "O 0.00 0.00 0.00; In -1.09 0.36 -1.78; In -0.63 -1.87 1.08; In 2.44 -0.64 0.71; In -2.18 1.09 1.25; In 1.16 2.37 0.96; O 1.05 -1.43 2.26; O -0.48 1.90 2.20; O -2.17 1.97 -0.68; O -0.66 -2.97 -0.59; O -2.21 -0.86 2.10; O 2.23 0.95 2.09; O 2.12 -2.39 -0.58; O -0.39 -1.02 -3.17; O -0.07 1.95 -2.88", "imaginary_wavenumber_cm⁻¹": 86, "over_the_lowest_site_eV": {"r²SCAN": 0.94, "HSE06": 1.2, "DD-PBE0": 1.18, "HISS": 1.66, "HSE06, relaxed": 1.19}, "prefactor_from_r²SCAN's_lowest_site_THz": {"100 °C": 76.0, "200 °C": 71.0, "300 °C": 68.0, "400 °C": 67.0}, "share_of_the_network's_resistance_in_r²SCAN": {"100 °C": "54%", "400 °C": "46%"}, "sets_the_barrier_in": ["r²SCAN", "HSE06", "DD-PBE0", "HISS", "HSE06, relaxed"]}, {"step": "the film rearranges about the defect", "top": "a saddle", "sites": ["In4"], "O_moves_Å": 1.73, "film's_change": {"furthest_move": "O by 1.73 Å", "move_over_0.5_Å": "4 O and 1 In", "bonds_broken": "5 In–O", "bonds_made": "6 In–O"}, "moving_O's_metals": "In at 2.17 Å (5 O), In at 2.21 Å (6 O), In at 2.63 Å (6 O)", "atoms_within_3.5_Å_of_the_moving_O_xyz": "O 0.00 0.00 0.00; In -1.58 -0.55 1.38; In -0.32 -0.46 -2.14; In 2.54 -0.40 0.55; In -1.40 2.18 -0.89; O -2.22 0.49 -1.78; O 1.79 0.36 2.37; In 0.72 2.07 2.04; O -1.16 0.94 2.74; O 2.76 0.78 -1.24; O -0.24 3.11 0.50; O -0.03 1.88 -2.55; O -0.95 -2.46 -1.94; O -0.60 -2.00 2.53; O -3.20 -1.18 0.33; O 2.19 -2.41 1.26", "imaginary_wavenumber_cm⁻¹": 94, "over_the_lowest_site_eV": {"r²SCAN": 1.17, "HSE06": 1.57, "DD-PBE0": 1.53, "HISS": 2.15, "HSE06, relaxed": 1.58}, "prefactor_from_r²SCAN's_lowest_site_THz": {"100 °C": 450.0, "200 °C": 360.0, "300 °C": 320.0, "400 °C": 300.0}, "share_of_the_network's_resistance_in_r²SCAN": {"100 °C": "0%", "400 °C": "3%"}}, {"step": "the film rearranges about the defect", "top": "a saddle", "sites": ["In4"], "O_moves_Å": 1.12, "film's_change": {"furthest_move": "O by 1.12 Å", "move_over_0.5_Å": "3 O and 1 In", "bonds_broken": "2 In–O", "bonds_made": "3 In–O"}, "moving_O's_metals": "In at 2.20 Å (5 O), In at 2.21 Å (6 O), In at 2.25 Å (6 O), In at 2.51 Å (6 O)", "atoms_within_3.5_Å_of_the_moving_O_xyz": "O 0.00 0.00 0.00; In -1.70 0.61 1.25; In -0.91 0.39 -1.98; In 2.16 -0.45 -0.46; In -0.21 -2.31 0.96; O -0.65 -0.84 2.43; O -2.03 1.71 -0.49; In 1.08 2.35 0.99; O 1.31 -2.40 -0.60; O 1.23 0.21 -2.53; O 2.28 1.80 -0.71; O 2.94 -0.89 1.55", "imaginary_wavenumber_cm⁻¹": 121, "over_the_lowest_site_eV": {"r²SCAN": 1.05, "HSE06": 1.31, "DD-PBE0": 1.29, "HISS": 1.8, "HSE06, relaxed": 1.35}, "prefactor_from_r²SCAN's_lowest_site_THz": {"100 °C": 61.0, "200 °C": 55.0, "300 °C": 53.0, "400 °C": 51.0}, "share_of_the_network's_resistance_in_r²SCAN": {"100 °C": "1%", "400 °C": "2%"}}], "long-range_barrier_eV": {"r²SCAN": 0.94, "HSE06": 1.2, "DD-PBE0": 1.18, "HISS": 1.66, "HSE06, relaxed": 1.19}, "its_range_across_methods": {"eV": 0.72, "percent_of_their_mean": 58}, "that_barrier_plus_the_lowest_site's_formation_energy_eV": {"r²SCAN": 1.99, "HSE06": 2.07, "DD-PBE0": 2.63, "HISS": 3.23, "HSE06, relaxed": 2.09}, "plainly_relaxed_vacancies_over_the_lowest_site_in_r²SCAN_eV": {"least": 0.0, "median": 1.26}, "level_(+2/0)_between_the_lowest_forms,_from_the_conduction_edge_eV": {"r²SCAN": 0.73, "HSE06": 0.73, "DD-PBE0": 0.45, "HISS": 0.62, "HSE06, relaxed": 0.7}, "diffusivity": {"100 °C": {"log10_of_D_in_cm²/s": {"r²SCAN": -13.5, "HSE06": -16.6, "DD-PBE0": -16.4, "HISS": -21.7, "HSE06, relaxed": -16.6}, "range_in_decades": 8.3, "log10_of_D_at_the_edge": "the same"}, "200 °C": {"log10_of_D_in_cm²/s": {"r²SCAN": -10.9, "HSE06": -13.4, "DD-PBE0": -13.2, "HISS": -17.0, "HSE06, relaxed": -13.3}, "range_in_decades": 6.1, "log10_of_D_at_the_edge": "the same"}, "300 °C": {"log10_of_D_in_cm²/s": {"r²SCAN": -9.4, "HSE06": -11.3, "DD-PBE0": -11.1, "HISS": -14.0, "HSE06, relaxed": -11.2}, "range_in_decades": 4.7, "log10_of_D_at_the_edge": "the same"}, "400 °C": {"log10_of_D_in_cm²/s": {"r²SCAN": -8.3, "HSE06": -9.8, "DD-PBE0": -9.6, "HISS": -12.1, "HSE06, relaxed": -9.7}, "range_in_decades": 3.8, "log10_of_D_at_the_edge": "the same"}}, "Arrhenius_fit_of_D": {"activation_energy_eV": {"r²SCAN": 0.86, "HSE06": 1.14, "DD-PBE0": 1.12, "HISS": 1.6, "HSE06, relaxed": 1.13}, "log10_of_D0_in_cm²/s": {"r²SCAN": -1.8, "HSE06": -1.2, "DD-PBE0": -1.3, "HISS": 0.0, "HSE06, relaxed": -1.3}}, "notes": ["The defect was undone at 70 minima of charge +2, and gains of up to 0.38 eV were added back at 82 of all 450.", "In the search's r²SCAN a refused minimum lay 0.23 eV (25% of the long-range barrier) under the lowest site, in a film that had relaxed for good, with the gain that was then known added back. It wasn't kept, as its own or a neighbouring minimum's test found a still lower film, though it may not have taken all that gain.", "In the search's r²SCAN a refused minimum lay 0.22 eV (24% of the long-range barrier) under the lowest site, in a film that had relaxed for good, with the gain that was then known added back. It wasn't kept, as its own or a neighbouring minimum's test found a still lower film, though it may not have taken all that gain.", "After those tests another refused minimum of that sort lay 0.29 eV (32% of the long-range barrier) under the lowest that is kept, in the search's r²SCAN. It didn't have the full tests, which most such minima fail.", "At 1 of the converged sites and tops the run in relaxed HSE06 failed or moved away, so the HSE06 single point stands in, plus the others' mean change on relaxing.", "In r²SCAN the level rests on a shallow neutral vacancy, whose electrons the band would probably take in a larger cell."], "run_times": ["rough r²SCAN relaxations of a search, in our DFT code, 94 runs (180 atoms): 39 to 1,170 s each on 8 vCPUs (AMD EPYC, Intel Xeon).", "rough r²SCAN searches for saddles, from guesses or nudged elastic bands, with their descents, in our DFT code, 198 runs (179 atoms): 24 to 141 s each on one H200.", "rough r²SCAN searches for saddles, from guesses or nudged elastic bands, with their descents, in our DFT code, 12 runs (179 atoms): 45 to 106 s each on one H100.", "rough r²SCAN relaxations of a search, in our DFT code, 213 runs (180 atoms): 7 to 40 s each on one H200.", "rough r²SCAN relaxations of a search, in our DFT code, 12 runs (180 atoms): 10 to 27 s each on one H100.", "rough r²SCAN nudged elastic bands with twice the images, and their saddles and descents, in our DFT code, 3 runs (179 atoms): 33 to 63 s each on one H200.", "rough r²SCAN relaxations of a search, in our DFT code, 26 runs (180 atoms): 110 to 1,505 s each on 4 vCPUs (AMD EPYC, Intel Xeon).", "r²SCAN relaxation and single point, in our DFT code, 6 runs (179 atoms): 13 to 19 s each on one H200.", "single points in HSE06, DD-PBE0, HISS, with the search for lower states, in our DFT code, 16 runs (179 atoms): 37 to 62 s each on one H200.", "HSE06 relaxation and single point, in our DFT code, 6 runs (179 atoms): 20 to 29 s each on one H200.", "the whole cell's rough r²SCAN force constants, by finite differences, in our DFT code, 17 runs (179 atoms): 138 to 193 s each on one H200.", "r²SCAN saddle search and single point, in our DFT code, 10 runs (179 atoms): 13 to 25 s each on one H200.", "HSE06 saddle search and single point, in our DFT code, 10 runs (179 atoms): 29 to 50 s each on one H200.", "HSE06 saddle search and single point, in our DFT code, 8 runs (179 atoms): 33 to 53 s each on one H100.", "r²SCAN saddle search and single point, in our DFT code (179 atoms): 16 s on one H100.", "single points in HSE06, DD-PBE0, HISS, with the search for lower states, in our DFT code, 8 runs (179 atoms): 39 to 51 s each on one H100.", "the molecule O₂ in each method, in our DFT code (2 atoms): 53 s on one H200.", "r²SCAN saddle search and single point, in our DFT code, 7 runs (179 atoms): 251 to 373 s each on 8 vCPUs (AMD EPYC, Intel Xeon).", "the whole cell's rough r²SCAN force constants, by finite differences, in our DFT code, 7 runs (179 atoms): 142 to 183 s each on one H100."]}